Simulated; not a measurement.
{"formula": "Ca5Si2As6", "space_group": "Pbam", "property": "elastic stiffness", "method": {"name": "r²SCAN, from the stresses under strains of about 1% with the atoms relaxed, at 0 K", "program": "dft", "known_error": "In our tests of r²SCAN on semiconductors and insulators without moments, the bulk modulus was typically 6% from the measured one (167 crystals), and the shear modulus 4%, mostly too high (57). The strained cells have tetrahedra with Blöchl's correction."}, "notes": ["The constants are the independent ones, in Voigt's notation, with x along a and y in the plane of a and b.", "The first three moduli are a polycrystal's, as Hill's means of Reuss's and Voigt's bounds, and they give the sound speeds and the Debye temperature. The hydrostatic bulk modulus is a single crystal's, in the limit of zero pressure. The minimum conductivity is Cahill's estimate of what vibrations alone would carry in the same solid fully disordered, at high temperature, and isn't the crystal's.", "An elastically stable crystal can still have unstable vibrations."], "caution": "The crystal's structure or ground state is in some doubt; see the notes after the results.", "structure": {"cell": {"a": 11.643, "b": 13.395, "c": 3.961}, "sites": [["Ca", "2a", 0, 0, 0], ["Ca", "4g", 0.1218, 0.2362, 0], ["Ca", "4g", 0.126, 0.5666, 0], ["Si", "4h", 0.22, 0.8981, 0.5], ["As", "4g", 0.1377, 0.8117, 0], ["As", "4h", 0.0794, 0.3897, 0.5], ["As", "4h", 0.1749, 0.0711, 0.5]], "relaxed_in": "r²SCAN", "starting_structure": "a guess, made by putting other elements into another crystal's structure, and relaxing or resizing it with learned potentials"}, "values": {"bulk_modulus_GPa": 52.4, "shear_modulus_GPa": 31.3, "young_modulus_GPa": 78.2, "poisson_ratio": 0.25, "elastically_stable": true, "elastic_constants_GPa": {"C11": 87.9, "C12": 45.1, "C13": 21.7, "C22": 80.6, "C23": 25.8, "C33": 119, "C44": 30.9, "C55": 25.1, "C66": 43.7}, "density_g_per_cm3": 3.8, "hydrostatic_bulk_modulus_GPa": 52.3, "bulk_modulus_bounds_GPa": [52.3, 52.5], "shear_modulus_bounds_GPa": [29.6, 32.9], "universal_anisotropy_index": 0.56, "bulk_over_shear_modulus": 1.68, "young_moduli_along_x_y_z_GPa": [62.2, 55.6, 110], "linear_compressibilities_along_x_y_z_per_TPa": [6.36, 7.01, 5.74], "longitudinal_sound_speed_km_per_s": 4.98, "transverse_sound_speed_km_per_s": 2.87, "mean_sound_speed_km_per_s": 3.19, "debye_temperature_K": 330, "minimum_lattice_thermal_conductivity_W_per_m_K": 0.72}, "ground_state": {"method": "r²SCAN", "program": "dft", "energy_above_hull_meV_per_atom": 26, "magnetic_order": "none"}, "notes_on_the_results": {"notes": ["The remaining notes are on the crystal's structure and ground state.", "In r²SCAN, a gap as narrow as this crystal's is often half the real one, or less."]}, "run_times": {"this_property": ["r²SCAN relaxation in a fixed cell for the elastic constants, 7 runs (26 atoms, 510 k-points): from 64 s (3 steps) to 3.9 min (7 steps) on 16 vCPUs (Intel Xeon), summing to 21 min.", "r²SCAN single point for the elastic constants (26 atoms, 510 k-points): 92 s on 16 vCPUs (Intel Xeon).", "Together these used 6.1 vCPU-hours."]}}